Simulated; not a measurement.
{"material": "P4/nmm Ba₂OTe(001) on Pnma ScAlO₃(100)", "family": "junctions of semiconductors and insulators", "design": {"substrate": "ScAlO3", "film": "Ba2OTe", "fit": 1}, "method": "One abrupt interface between two stoichiometric slabs in vacuum, at 0 K, with the film strained to the substrate. Indices are on the axes of each space group's standard setting. Each crystal was relaxed beforehand in r²SCAN+rVV10 in VASP. The learned potential PET-MAD ranked its faces and endings, and with D3 chose the arrangement, and but for magnetic metals and some other magnets set the film's thinning and inner displacements and each slab's far face, which DFT holds as they are. r²SCAN+rVV10 in our DFT code (PAW, 480 eV, dipole correction) relaxed up to 6 Å on each side of the interface, and the same atoms of each slab alone, for up to three pairs of endings. The values are those of the pair with the highest work of separation less the cost of its two cuts, which is the potential's less what the bare slabs gain in DFT. Band edges are those of the unstrained bulk crystals in HSE06, plus any spin–orbit shift from r²SCAN in VASP, lined up by the atoms' potentials in each slab's middle, and followed to the interface along any field there.", "check_against_measurements": {"summary": "The valence offsets were compared with published measurements on 103 pairs, whatever face was measured, and the conduction offsets on 40, many of them derived from measured gaps. They were 0.91 and 0.93 eV off (root mean square). Half of the valence offsets were within 0.38 eV, but 19 missed by over 1 eV, and the worst by 3.9 eV. Sorted afterwards, those with a face that is said to be made neutral by a partly filled plane, or with a warning of a field, did no better than predicting no change, and those with a gap of over 6 eV were about 1.2 eV off. The work and the dipole are unchecked. About a fifth of the library was added after this comparison: most of its magnets, ordered alloys and semimetals, every crystal of over 24 atoms, and those with Pr, Nd or a noble gas.", "properties": {"valence offset": {"bar": "missed, with a mean error in a change of 0.92 eV, against a bar of 0.35 and 1.76 for predicting no change", "least_change_taken_as_resolved": "0.95 eV"}, "conduction offset": {"bar": "missed, with a mean error in a change of 0.70 eV, against a bar of 0.35 and 1.42 for predicting no change", "least_change_taken_as_resolved": "0.95 eV"}}}, "warnings": ["Nothing tests how far the two crystals would react in time, or whether this interface could be grown. Other faces, endings or oxygen contents can give very different values."], "substrate": {"formula": "ScAlO3", "space_group": "Pnma", "lattice_lengths_A": [5.224, 7.183, 4.926], "face": "(100)", "cells_in_the_ending": 1, "outer_planes_before_relaxing": "O₂, ScO at 0.7 Å, Al₂O at 1.1 Å, Sc at 1.4 Å", "on_the_relaxed_bare_face": "each element's outermost atom lies at a depth of 0.0 Å for O, 0.6 Å for Sc and 0.9 Å for Al", "hse06_gap_eV": 6.54, "r2scan_rvv10_gap_without_spin_orbit_coupling_eV": 5.15, "spin_orbit_coupling_included": false, "bare_ionisation_energy_eV": 7.93, "bare_electron_affinity_eV": 1.39}, "film": {"formula": "Ba2OTe", "space_group": "P4/nmm", "lattice_lengths_A": [5.042, 5.042, 9.982], "face": "(001)", "cells_in_the_ending": 1, "outer_planes_before_relaxing": "Ba, Te at 0.4 Å, O at 2.4 Å", "on_the_relaxed_bare_face": "each element's outermost atom lies at a depth of 0.0 Å for Ba, 0.3 Å for Te and 2.4 Å for O", "note": "The lattice lengths are the unstrained crystal's, and the bare levels the strained film's.", "hse06_gap_eV": 2.42, "r2scan_rvv10_gap_without_spin_orbit_coupling_eV": 2.1, "spin_orbit_coupling_included": true, "bare_ionisation_energy_eV": 4.47, "bare_electron_affinity_eV": 2.06}, "fit": "4 cells of Ba₂OTe(001) on 3 of ScAlO₃(100), with [110] along [010], in 106.1 Å² and 274 atoms; the film is strained by +3.6% and +0.7% in the plane and −0.7% along its normal", "values": {"valence_offset_eV": 2.97, "conduction_offset_eV": -1.15, "work_of_separation_J_per_m2": 0.57, "shortest_distance_across_A": 2.85, "interface_dipole_eV": -0.48, "alignment": "straddling (type I), with the lower conduction edge in Ba₂OTe and the higher valence edge in Ba₂OTe"}, "standard_errors": {}, "definitions": {"valence_offset_eV": "The film's valence edge less the substrate's.", "conduction_offset_eV": "The film's conduction edge less the substrate's.", "work_of_separation_J_per_m2": "The energy to part the interface into two relaxed slabs, with the film still strained.", "shortest_distance_across_A": "The shortest distance between an atom of the substrate and one of the film.", "interface_dipole_eV": "How far joining raises the film's levels against the substrate's, from where a common vacuum level puts them."}, "search": ["the learned potential PET-MAD, with D3's dispersion, relaxed 32 placings, and has a work of separation of 0.63 J/m² for this one", "ScAlO₃ ends, before relaxing and in one cell of its face, in O₂, ScO at 0.7 Å, Al₂O at 1.1 Å, Sc at 1.4 Å", "Ba₂OTe ends, before relaxing and in one cell of its face, in Ba, Te at 0.4 Å, O at 2.4 Å"], "other_endings": [], "bonding": "shortest distance across 2.85 Å (Ba–O, the film's atom first); contacts within 1.17 times their covalent radii and 0.7 Å of both atoms' shortest: Ba–O 6.6 per nm² at 2.85–3.22 Å, Te–Sc 1.9 per nm² at 3.00–3.24 Å, Ba–Sc 1.9 per nm² at 3.41–3.54 Å", "structure": {"cell_A": [[0.0, 7.183, 0.0], [-14.777, 0.0, 0.0], [0.0, 0.0, 50.4]], "symbols": "O O Sc O Al Al O Sc O O O O Sc O Al Al O Sc O O O O Sc O Al Al O Sc O O O O Sc O Al Al O Sc O O O O Sc O Al Al O Sc O O O O Sc O Al Al O Sc O O O O Sc O Al Al O Sc O O O O Sc O Al Al O Sc O O O O Sc O Al Al O Sc O O O O Sc O Al Al O Sc O O O O Sc O Al Al O Sc O O O O Sc O Al Al O Sc O O O O Sc O Al Al O Sc O O O O Sc O Al Al O Sc O O O O Sc O Al Al O Sc O O O O Sc O Al Al O Sc O O O O Sc O Al Al O Sc O O O O Sc O Al Al O Sc O O O O Sc O Al Al O Sc O O O O Sc O Al Al O Sc O O O O Sc O Al Al O Sc O O Ba Te O Ba Ba O Te Ba Ba Te O Ba Ba O Te Ba Ba Te O Ba Ba O Te Ba Ba Te O Ba Ba O Te Ba Ba Te O Ba Ba O Te Ba Ba Te O Ba Ba O Te Ba Ba Te O Ba Ba O Te Ba Ba Te O Ba Ba O Te Ba", "substrate_atoms": 210, "positions_from_the_learned_potential_A": [[-6.59, 3.43, 7.11], [-6.59, 0.16, 7.11], [-7.24, 5.39, 7.71], [-9.31, 1.8, 7.64], [-9.95, 0.12, 8.06], [-9.95, 3.47, 8.06], [-5.28, 5.39, 8.03], [-7.37, 1.8, 8.11], [-8.37, 4.02, 8.94], [-8.37, 6.75, 8.94], [-5.85, 3.17, 9.62], [-5.85, 0.42, 9.63], [-9.7, 5.39, 10.19], [-8.0, 1.8, 10.29], [-7.4, 0.03, 10.55], [-7.4, 3.56, 10.55], [-6.81, 5.39, 10.72], [-5.03, 1.8, 10.95], [-8.89, 4.04, 11.59], [-8.89, 6.74, 11.59], [-6.45, 3.16, 12.15], [-6.45, 0.43, 12.15], [-7.49, 5.39, 12.81], [-9.27, 1.8, 12.95], [-9.85, 0.0, 13.17], [-9.85, 3.59, 13.17], [-5.51, 5.39, 13.4], [-7.28, 1.8, 13.54], [-8.33, 4.03, 14.19], [-8.33, 6.75, 14.19], [-5.87, 3.16, 14.77], [-5.87, 0.43, 14.77], [-9.75, 5.39, 15.42], [-7.97, 1.8, 15.56], [-7.39, 0.0, 15.78], [-7.39, 3.59, 15.78], [-6.8, 5.39, 16.01], [-5.03, 1.8, 16.15], [-8.91, 4.03, 16.8], [-8.91, 6.75, 16.8], [-6.45, 3.16, 17.38], [-6.45, 0.43, 17.38], [-7.49, 5.39, 18.03], [-9.27, 1.8, 18.17], [-9.85, 0.0, 18.4], [-9.85, 3.59, 18.4], [-5.51, 5.39, 18.62], [-7.28, 1.8, 18.76], [-8.33, 4.03, 19.41], [-8.33, 6.75, 19.41], [-5.88, 3.16, 20.0], [-5.89, 0.44, 19.99], [-9.75, 5.39, 20.6], [-7.97, 1.8, 20.85], [-7.4, 7.17, 21.01], [-7.4, 3.61, 21.01], [-6.8, 5.39, 21.26], [-5.13, 1.79, 21.36], [-8.94, 4.01, 21.97], [-8.93, 6.76, 21.97], [-6.46, 3.2, 22.65], [-6.47, 0.39, 22.65], [-7.46, 5.39, 23.32], [-9.45, 1.8, 23.66], [-9.75, 7.06, 23.55], [-9.75, 3.71, 23.55], [-5.5, 5.39, 24.0], [-7.43, 1.8, 24.03], [-8.2, 3.84, 24.51], [-8.2, 6.94, 24.51], [-1.66, 3.43, 7.11], [-1.66, 0.16, 7.11], [-2.31, 5.39, 7.71], [-4.39, 1.8, 7.64], [-5.03, 0.12, 8.06], [-5.03, 3.47, 8.06], [-0.35, 5.39, 8.03], [-2.44, 1.8, 8.11], [-3.45, 4.02, 8.94], [-3.45, 6.75, 8.94], [-0.92, 3.17, 9.62], [-0.92, 0.42, 9.63], [-4.77, 5.39, 10.19], [-3.07, 1.8, 10.29], [-2.48, 0.03, 10.55], [-2.48, 3.56, 10.55], [-1.88, 5.39, 10.72], [-0.1, 1.8, 10.95], [-3.97, 4.04, 11.59], [-3.97, 6.74, 11.59], [-1.52, 3.16, 12.15], [-1.52, 0.43, 12.15], [-2.57, 5.39, 12.81], [-4.34, 1.8, 12.95], [-4.93, 0.0, 13.17], [-4.93, 3.59, 13.17], [-0.59, 5.39, 13.4], [-2.36, 1.8, 13.54], [-3.4, 4.03, 14.19], [-3.4, 6.75, 14.19], [-0.94, 3.16, 14.77], [-0.94, 0.43, 14.77], [-4.82, 5.39, 15.42], [-3.05, 1.8, 15.56], [-2.46, 0.0, 15.78], [-2.46, 3.59, 15.78], [-1.88, 5.39, 16.01], [-0.1, 1.8, 16.15], [-3.98, 4.03, 16.8], [-3.98, 6.75, 16.8], [-1.52, 3.16, 17.38], [-1.52, 0.43, 17.38], [-2.57, 5.39, 18.03], [-4.34, 1.8, 18.17], [-4.93, 0.0, 18.4], [-4.93, 3.59, 18.4], [-0.59, 5.39, 18.62], [-2.36, 1.8, 18.76], [-3.4, 4.03, 19.41], [-3.4, 6.75, 19.41], [-0.97, 3.14, 19.98], [-0.97, 0.45, 19.98], [-4.84, 5.39, 20.61], [-3.05, 1.8, 21.0], [-2.45, 7.11, 21.01], [-2.45, 3.66, 21.01], [-1.85, 5.39, 21.29], [-0.11, 1.8, 21.33], [-4.01, 4.03, 21.97], [-4.01, 6.75, 21.97], [-1.44, 3.19, 22.59], [-1.44, 0.4, 22.59], [-2.54, 5.38, 23.55], [-4.67, 1.8, 23.47], [-4.88, 7.08, 23.52], [-4.88, 3.69, 23.52], [-0.59, 5.39, 23.96], [-2.69, 1.8, 23.43], [-3.29, 3.66, 24.44], [-3.29, 7.11, 24.43], [-11.51, 3.43, 7.11], [-11.51, 0.16, 7.11], [-12.16, 5.39, 7.71], [-14.24, 1.8, 7.64], [-0.1, 0.12, 8.06], [-0.1, 3.47, 8.06], [-10.2, 5.39, 8.03], [-12.29, 1.8, 8.11], [-13.3, 4.02, 8.94], [-13.3, 6.75, 8.94], [-10.77, 3.17, 9.62], [-10.77, 0.42, 9.63], [-14.62, 5.39, 10.19], [-12.92, 1.8, 10.29], [-12.33, 0.03, 10.55], [-12.33, 3.56, 10.55], [-11.73, 5.39, 10.72], [-9.95, 1.8, 10.95], [-13.82, 4.04, 11.59], [-13.82, 6.74, 11.59], [-11.37, 3.16, 12.15], [-11.37, 0.43, 12.15], [-12.42, 5.39, 12.81], [-14.19, 1.8, 12.95], [0.0, 0.0, 13.17], [0.0, 3.59, 13.17], [-10.44, 5.39, 13.4], [-12.21, 1.8, 13.54], [-13.25, 4.03, 14.19], [-13.25, 6.75, 14.19], [-10.79, 3.16, 14.77], [-10.79, 0.43, 14.77], [-14.67, 5.39, 15.42], [-12.9, 1.8, 15.56], [-12.31, 0.0, 15.78], [-12.31, 3.59, 15.78], [-11.73, 5.39, 16.01], [-9.95, 1.8, 16.15], [-13.84, 4.03, 16.8], [-13.84, 6.75, 16.8], [-11.37, 3.16, 17.38], [-11.37, 0.43, 17.38], [-12.42, 5.39, 18.03], [-14.19, 1.8, 18.17], [0.0, 0.0, 18.4], [0.0, 3.59, 18.4], [-10.44, 5.39, 18.62], [-12.21, 1.8, 18.76], [-13.25, 4.03, 19.41], [-13.25, 6.75, 19.41], [-10.79, 3.15, 20.02], [-10.79, 0.44, 20.02], [-14.66, 5.39, 20.59], [-12.88, 1.8, 20.83], [-12.29, 7.17, 21.02], [-12.29, 3.61, 21.02], [-11.69, 5.39, 21.26], [-10.0, 1.8, 21.43], [-13.83, 4.03, 21.94], [-13.83, 6.74, 21.94], [-11.35, 3.15, 22.71], [-11.35, 0.44, 22.71], [-12.31, 5.39, 23.34], [-14.37, 1.8, 23.48], [-14.68, 7.05, 23.48], [-14.68, 3.72, 23.48], [-10.4, 5.39, 23.9], [-12.51, 1.8, 24.07], [-13.18, 3.87, 24.48], [-13.18, 6.9, 24.48], [-2.7, 5.4, 43.29], [-6.39, 5.39, 42.98], [-2.69, 5.4, 40.92], [-4.56, 3.59, 40.05], [-4.56, 0.0, 40.05], [-6.4, 5.39, 39.2], [-2.71, 5.39, 37.11], [-6.4, 5.39, 36.77], [-2.7, 5.39, 33.45], [-6.39, 5.39, 33.11], [-2.7, 5.39, 31.02], [-4.55, 3.65, 30.09], [-4.52, 7.17, 30.09], [-6.42, 5.39, 29.23], [-2.6, 5.39, 27.44], [-6.7, 5.39, 26.74], [-10.09, 5.4, 43.29], [-13.78, 5.39, 42.98], [-10.08, 5.4, 40.92], [-11.95, 3.59, 40.05], [-11.95, 0.0, 40.05], [-13.79, 5.39, 39.2], [-10.09, 5.39, 37.11], [-13.79, 5.39, 36.77], [-10.09, 5.39, 33.45], [-13.78, 5.39, 33.11], [-10.09, 5.39, 31.02], [-11.96, 3.62, 30.13], [-11.93, 7.18, 30.13], [-13.77, 5.39, 29.35], [-10.14, 5.39, 27.47], [-13.75, 5.39, 26.76], [-6.39, 1.8, 43.29], [-10.08, 1.8, 42.98], [-6.39, 1.8, 40.92], [-8.25, 0.0, 40.05], [-8.25, 3.59, 40.05], [-10.09, 1.8, 39.2], [-6.4, 1.8, 37.11], [-10.1, 1.8, 36.77], [-6.4, 1.8, 33.45], [-10.09, 1.8, 33.11], [-6.4, 1.8, 31.02], [-8.23, 7.14, 30.2], [-8.25, 3.62, 30.2], [-9.93, 1.8, 29.36], [-6.32, 1.8, 26.85], [-9.91, 1.8, 27.01], [-13.78, 1.8, 43.29], [-2.69, 1.8, 42.98], [-13.78, 1.8, 40.92], [-0.86, 0.0, 40.05], [-0.87, 3.59, 40.05], [-2.7, 1.8, 39.2], [-13.79, 1.8, 37.11], [-2.71, 1.8, 36.77], [-13.79, 1.8, 33.45], [-2.7, 1.8, 33.11], [-13.79, 1.8, 31.02], [-0.83, 7.16, 30.12], [-0.85, 3.62, 30.13], [-2.75, 1.8, 29.25], [-13.46, 1.79, 27.17], [-2.73, 1.8, 26.88]], "relaxed_positions_A": [[-6.59, 3.43, 7.11], [-6.59, 0.16, 7.11], [-7.24, 5.39, 7.71], [-9.31, 1.8, 7.64], [-9.95, 0.12, 8.06], [-9.95, 3.47, 8.06], [-5.28, 5.39, 8.03], [-7.37, 1.8, 8.11], [-8.37, 4.02, 8.94], [-8.37, 6.75, 8.94], [-5.85, 3.17, 9.62], [-5.85, 0.42, 9.63], [-9.7, 5.39, 10.19], [-8.0, 1.8, 10.29], [-7.4, 0.03, 10.55], [-7.4, 3.56, 10.55], [-6.81, 5.39, 10.72], [-5.03, 1.8, 10.95], [-8.89, 4.04, 11.59], [-8.89, 6.74, 11.59], [-6.45, 3.16, 12.15], [-6.45, 0.43, 12.15], [-7.49, 5.39, 12.81], [-9.27, 1.8, 12.95], [-9.85, 0.0, 13.17], [-9.85, 3.59, 13.17], [-5.51, 5.39, 13.4], [-7.28, 1.8, 13.54], [-8.33, 4.03, 14.19], [-8.33, 6.75, 14.19], [-5.87, 3.16, 14.77], [-5.87, 0.43, 14.77], [-9.75, 5.39, 15.42], [-7.97, 1.8, 15.56], [-7.39, 0.0, 15.78], [-7.39, 3.59, 15.78], [-6.8, 5.39, 16.01], [-5.03, 1.8, 16.15], [-8.91, 4.03, 16.8], [-8.91, 6.75, 16.8], [-6.45, 3.16, 17.38], [-6.45, 0.43, 17.38], [-7.49, 5.39, 18.03], [-9.27, 1.8, 18.17], [-9.85, 0.0, 18.4], [-9.85, 3.59, 18.4], [-5.51, 5.39, 18.62], [-7.28, 1.8, 18.76], [-8.33, 4.03, 19.41], [-8.33, 6.75, 19.41], [-5.89, 3.15, 19.98], [-5.89, 0.44, 19.98], [-9.75, 5.39, 20.61], [-7.98, 1.8, 20.83], [-7.39, 7.17, 21.02], [-7.39, 3.6, 21.02], [-6.8, 5.39, 21.26], [-5.1, 1.8, 21.37], [-8.94, 4.0, 21.96], [-8.94, 6.77, 21.96], [-6.45, 3.19, 22.64], [-6.45, 0.41, 22.64], [-7.46, 5.39, 23.35], [-9.49, 1.8, 23.67], [-9.75, 7.07, 23.55], [-9.75, 3.71, 23.55], [-5.48, 5.39, 23.99], [-7.45, 1.8, 24.05], [-8.19, 3.82, 24.49], [-8.19, 6.95, 24.5], [-1.66, 3.43, 7.11], [-1.66, 0.16, 7.11], [-2.31, 5.39, 7.71], [-4.39, 1.8, 7.64], [-5.03, 0.12, 8.06], [-5.03, 3.47, 8.06], [-0.35, 5.39, 8.03], [-2.44, 1.8, 8.11], [-3.45, 4.02, 8.94], [-3.45, 6.75, 8.94], [-0.92, 3.17, 9.62], [-0.92, 0.42, 9.63], [-4.77, 5.39, 10.19], [-3.07, 1.8, 10.29], [-2.48, 0.03, 10.55], [-2.48, 3.56, 10.55], [-1.88, 5.39, 10.72], [-0.1, 1.8, 10.95], [-3.97, 4.04, 11.59], [-3.97, 6.74, 11.59], [-1.52, 3.16, 12.15], [-1.52, 0.43, 12.15], [-2.57, 5.39, 12.81], [-4.34, 1.8, 12.95], [-4.93, 0.0, 13.17], [-4.93, 3.59, 13.17], [-0.59, 5.39, 13.4], [-2.36, 1.8, 13.54], [-3.4, 4.03, 14.19], [-3.4, 6.75, 14.19], [-0.94, 3.16, 14.77], [-0.94, 0.43, 14.77], [-4.82, 5.39, 15.42], [-3.05, 1.8, 15.56], [-2.46, 0.0, 15.78], [-2.46, 3.59, 15.78], [-1.88, 5.39, 16.01], [-0.1, 1.8, 16.15], [-3.98, 4.03, 16.8], [-3.98, 6.75, 16.8], [-1.52, 3.16, 17.38], [-1.52, 0.43, 17.38], [-2.57, 5.39, 18.03], [-4.34, 1.8, 18.17], [-4.93, 0.0, 18.4], [-4.93, 3.59, 18.4], [-0.59, 5.39, 18.62], [-2.36, 1.8, 18.76], [-3.4, 4.03, 19.41], [-3.4, 6.75, 19.41], [-0.96, 3.14, 19.97], [-0.96, 0.45, 19.97], [-4.84, 5.39, 20.62], [-3.04, 1.8, 20.93], [-2.45, 7.12, 21.02], [-2.45, 3.65, 21.02], [-1.85, 5.39, 21.28], [-0.12, 1.8, 21.35], [-4.01, 4.02, 21.96], [-4.02, 6.75, 21.96], [-1.44, 3.18, 22.58], [-1.44, 0.42, 22.58], [-2.53, 5.39, 23.6], [-4.63, 1.8, 23.43], [-4.87, 7.09, 23.52], [-4.87, 3.68, 23.52], [-0.57, 5.39, 23.94], [-2.66, 1.8, 23.56], [-3.28, 3.66, 24.43], [-3.28, 7.11, 24.43], [-11.51, 3.43, 7.11], [-11.51, 0.16, 7.11], [-12.16, 5.39, 7.71], [-14.24, 1.8, 7.64], [-0.1, 0.12, 8.06], [-0.1, 3.47, 8.06], [-10.2, 5.39, 8.03], [-12.29, 1.8, 8.11], [-13.3, 4.02, 8.94], [-13.3, 6.75, 8.94], [-10.77, 3.17, 9.62], [-10.77, 0.42, 9.63], [-14.62, 5.39, 10.19], [-12.92, 1.8, 10.29], [-12.33, 0.03, 10.55], [-12.33, 3.56, 10.55], [-11.73, 5.39, 10.72], [-9.95, 1.8, 10.95], [-13.82, 4.04, 11.59], [-13.82, 6.74, 11.59], [-11.37, 3.16, 12.15], [-11.37, 0.43, 12.15], [-12.42, 5.39, 12.81], [-14.19, 1.8, 12.95], [0.0, 0.0, 13.17], [0.0, 3.59, 13.17], [-10.44, 5.39, 13.4], [-12.21, 1.8, 13.54], [-13.25, 4.03, 14.19], [-13.25, 6.75, 14.19], [-10.79, 3.16, 14.77], [-10.79, 0.43, 14.77], [-14.67, 5.39, 15.42], [-12.9, 1.8, 15.56], [-12.31, 0.0, 15.78], [-12.31, 3.59, 15.78], [-11.73, 5.39, 16.01], [-9.95, 1.8, 16.15], [-13.84, 4.03, 16.8], [-13.84, 6.75, 16.8], [-11.37, 3.16, 17.38], [-11.37, 0.43, 17.38], [-12.42, 5.39, 18.03], [-14.19, 1.8, 18.17], [0.0, 0.0, 18.4], [0.0, 3.59, 18.4], [-10.44, 5.39, 18.62], [-12.21, 1.8, 18.76], [-13.25, 4.03, 19.41], [-13.25, 6.75, 19.41], [-10.79, 3.14, 20.0], [-10.79, 0.45, 20.0], [-14.67, 5.39, 20.6], [-12.88, 1.8, 20.82], [-12.29, 7.17, 21.03], [-12.29, 3.6, 21.03], [-11.7, 5.39, 21.26], [-10.0, 1.8, 21.44], [-13.84, 4.02, 21.93], [-13.84, 6.75, 21.93], [-11.35, 3.15, 22.68], [-11.35, 0.44, 22.68], [-12.31, 5.39, 23.36], [-14.39, 1.8, 23.5], [-14.68, 7.05, 23.48], [-14.68, 3.72, 23.48], [-10.39, 5.39, 23.87], [-12.51, 1.8, 24.11], [-13.17, 3.86, 24.47], [-13.17, 6.92, 24.47], [-2.66, 5.39, 43.35], [-6.35, 5.39, 43.03], [-2.66, 5.39, 40.98], [-4.52, 3.59, 40.1], [-4.52, 0.0, 40.11], [-6.36, 5.39, 39.25], [-2.67, 5.39, 37.17], [-6.37, 5.39, 36.82], [-2.67, 5.39, 33.5], [-6.36, 5.39, 33.16], [-2.67, 5.39, 31.08], [-4.5, 3.64, 30.17], [-4.49, 7.15, 30.17], [-6.38, 5.39, 29.26], [-2.52, 5.39, 27.45], [-6.62, 5.39, 26.79], [-10.05, 5.39, 43.35], [-13.74, 5.39, 43.03], [-10.05, 5.39, 40.98], [-11.91, 3.59, 40.1], [-11.91, 0.0, 40.11], [-13.75, 5.39, 39.25], [-10.06, 5.39, 37.17], [-13.75, 5.39, 36.82], [-10.06, 5.39, 33.5], [-13.75, 5.39, 33.16], [-10.06, 5.39, 31.08], [-11.91, 3.62, 30.19], [-11.9, 7.17, 30.19], [-13.72, 5.39, 29.39], [-10.12, 5.39, 27.46], [-13.7, 5.39, 26.82], [-6.36, 1.8, 43.35], [-10.05, 1.8, 43.03], [-6.35, 1.8, 40.98], [-8.22, 0.0, 40.1], [-8.22, 3.59, 40.11], [-10.06, 1.8, 39.25], [-6.36, 1.8, 37.17], [-10.06, 1.8, 36.82], [-6.36, 1.8, 33.5], [-10.05, 1.8, 33.16], [-6.36, 1.8, 31.08], [-8.2, 7.15, 30.27], [-8.21, 3.63, 30.27], [-9.89, 1.8, 29.37], [-6.25, 1.8, 26.79], [-9.9, 1.8, 27.05], [-13.75, 1.8, 43.35], [-2.66, 1.8, 43.03], [-13.74, 1.8, 40.98], [-0.83, 0.0, 40.1], [-0.83, 3.59, 40.11], [-2.67, 1.8, 39.25], [-13.75, 1.8, 37.17], [-2.67, 1.8, 36.82], [-13.75, 1.8, 33.5], [-2.66, 1.8, 33.16], [-13.75, 1.8, 31.08], [-0.79, 7.15, 30.2], [-0.8, 3.63, 30.2], [-2.72, 1.8, 29.3], [-13.47, 1.8, 27.2], [-2.63, 1.8, 26.98]], "largest_force_eV_per_A": 0.022}, "run_times": ["structure search with the learned potential PET-MAD and D3 (274 atoms): 623 s on 16 vCPUs (AMD EPYC).", "r²SCAN+rVV10 potentials and edges of a bulk crystal in our DFT code, 2 runs (8 to 20 atoms): 5 to 6 s each on 16 vCPUs (AMD EPYC).", "HSE06 band edges of a bulk crystal in our DFT code, 2 runs (8 to 20 atoms): 8 to 11 s each on 16 vCPUs (AMD EPYC).", "r²SCAN+rVV10 relaxation of a slab in our DFT code, 3 runs (64 to 274 atoms): 51 to 1,009 s each on 16 vCPUs (AMD EPYC).", "r²SCAN+rVV10 single point of a slab in our DFT code, 3 runs (64 to 274 atoms): 144 to 501 s each on 16 vCPUs (AMD EPYC)."]}